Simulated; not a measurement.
{"series": "Guests on Zn's site in MgZnO2 (Pmc2_1)", "what_changes": "the guest", "about": "These values are gathered from the members' own records, and the series may have further members that aren't given here. A pair of members is compared in the methods that have both. The methods disagree on it if two put it in opposite orders, each by more than any stated margin, and it's otherwise too close to tell if one is within that margin. Signs are counted likewise. A percentage is null where the mean size is within the margin. Agreement between methods doesn't show that they're right.", "quantities": [{"quantity": "the donor level, at which it stops being positive, in eV below the conduction-band bottom", "methods_and_checks": ["Each member is one guest atom in a supercell at one k-point, corrected for the cell's size, and usually by a larger cell in r²SCAN, which in narrow gaps has four. With VASP its structures were searched for in PBEsol and relaxed in r²SCAN, with rVV10 where that is named. The hybrids HSE06 and DD-RSH-CAM, in our DFT code, start mainly from those and from each other's, and r²SCAN's levels are set against HSE06's band edges, so the three aren't independent. Spin–orbit coupling is left out. Where an element has several sites, members may be on different ones. A value that isn't settled is left out, and the members' own records have further doubts. On 104 measured levels r²SCAN was 14% of the gap off on average, which passed our mark. It missed on 3d metals on a site and in Ge. On 105 measured levels HSE06 was 13% of the gap off on average, which passed our mark. It missed on 3d metals on a site, on interstitials and in Ge. On 98 measured levels DD-RSH-CAM was 16% of the gap off on average, which passed our mark. It missed on 3d metals on a site, on interstitials, in Ge, on single acceptors, on interstitial hydrogen and on 3d metals. The tests of the method as it's run here weren't blind: the calculation, and our rules for which values count, were refined after results on those cases had been seen, though nothing was fitted to them. In earlier blind tests against measurement, all three passed our mark on hydrogen and missed it on single donors, and r²SCAN passed it on 3d metals and missed it on single acceptors. A level in the gap is never negative, so the tally of signs says nothing here."], "members": [{"member": "Li", "note": "None is counted, though there may be one, in r²SCAN.", "HSE06": 3.38, "DD-RSH-CAM": 4.21}, {"member": "Be", "note": "It rests on a trapped carrier's orbital in r²SCAN. It isn't settled in HSE06.", "r²SCAN": 3.41, "DD-RSH-CAM": 3.91}, {"member": "B", "note": "A hydrogen-like model gives it in each method.", "r²SCAN": 0.08, "HSE06": 0.08, "DD-RSH-CAM": 0.08}, {"member": "C", "note": "It is (+2/0) in r²SCAN. It isn't settled in HSE06 and DD-RSH-CAM.", "r²SCAN": 0.53}, {"member": "Na", "note": "None is counted, though there may be one, in r²SCAN. In DD-RSH-CAM a state came from a start with a further trapped hole, which r²SCAN wasn't given.", "HSE06": 3.78, "DD-RSH-CAM": 4.17}, {"member": "Al", "note": "A hydrogen-like model gives it in each method.", "r²SCAN": 0.08, "HSE06": 0.08, "DD-RSH-CAM": 0.08}, {"member": "Si", "note": "None is counted, though there may be one, in r²SCAN. It isn't settled in HSE06 and DD-RSH-CAM."}, {"member": "P", "note": "None is counted, though there may be one, in r²SCAN. It isn't settled in HSE06 and DD-RSH-CAM."}, {"member": "K", "note": "None is counted, though there may be one, in r²SCAN. In HSE06 and DD-RSH-CAM a state came from a start with a further trapped hole, which r²SCAN wasn't given.", "HSE06": 3.45, "DD-RSH-CAM": 3.72}, {"member": "Sc", "note": "A hydrogen-like model gives it in each method.", "r²SCAN": 0.08, "HSE06": 0.08, "DD-RSH-CAM": 0.08}, {"member": "Cr", "r²SCAN": 0.32, "HSE06": 0.55, "DD-RSH-CAM": 1.36}, {"member": "Mn", "r²SCAN": 2.02, "HSE06": 2.25, "DD-RSH-CAM": 3.37}, {"member": "Fe", "r²SCAN": 0.62, "HSE06": 0.88, "DD-RSH-CAM": 1.11}, {"member": "Co", "note": "It has no larger supercell.", "r²SCAN": 2.0, "HSE06": 2.3, "DD-RSH-CAM": 2.98}, {"member": "Ni", "note": "It isn't settled in DD-RSH-CAM.", "r²SCAN": 2.08, "HSE06": 2.39}, {"member": "Cu", "note": "It isn't settled in DD-RSH-CAM.", "r²SCAN": 2.66, "HSE06": 3.24}, {"member": "Ga", "note": "A hydrogen-like model gives it in each method.", "r²SCAN": 0.08, "HSE06": 0.08, "DD-RSH-CAM": 0.08}, {"member": "Ge", "note": "It is (+2/0) in DD-RSH-CAM. It isn't settled in r²SCAN and HSE06.", "DD-RSH-CAM": 0.76}, {"member": "As", "note": "None is counted, though there may be one, in r²SCAN. It isn't settled in HSE06 and DD-RSH-CAM."}, {"member": "Y", "note": "A hydrogen-like model gives it in each method.", "r²SCAN": 0.08, "HSE06": 0.08, "DD-RSH-CAM": 0.08}, {"member": "Zr", "note": "None is counted, though there may be one, in r²SCAN. It isn't settled in HSE06 and DD-RSH-CAM."}, {"member": "Mo", "note": "None is counted, though there may be one, in r²SCAN. It isn't settled in HSE06 and DD-RSH-CAM."}, {"member": "Ru", "r²SCAN": 1.2, "HSE06": 1.25, "DD-RSH-CAM": 2.19}, {"member": "Rh", "r²SCAN": 1.73, "HSE06": 1.82, "DD-RSH-CAM": 2.87}, {"member": "Pd", "r²SCAN": 2.1, "HSE06": 2.32, "DD-RSH-CAM": 3.14}, {"member": "Ag", "r²SCAN": 2.85, "HSE06": 3.22, "DD-RSH-CAM": 3.94}, {"member": "Cd", "note": "None was found in HSE06. None is counted, though there may be one, in r²SCAN. It has no larger supercell.", "DD-RSH-CAM": 4.59}, {"member": "Sn", "r²SCAN": 0.74, "HSE06": 0.79, "DD-RSH-CAM": 1.3}, {"member": "Sb", "note": "None is counted, though there may be one, in r²SCAN. It isn't settled in HSE06 and DD-RSH-CAM."}, {"member": "Ba", "note": "It rests on a trapped carrier's orbital in r²SCAN.", "r²SCAN": 3.23, "HSE06": 3.64, "DD-RSH-CAM": 4.01}, {"member": "La", "note": "A hydrogen-like model gives it in each method.", "r²SCAN": 0.08, "HSE06": 0.08, "DD-RSH-CAM": 0.08}, {"member": "Gd", "note": "A hydrogen-like model gives it in each method. Its 4f electrons are held in the core.", "r²SCAN": 0.08, "HSE06": 0.08, "DD-RSH-CAM": 0.08}, {"member": "Er", "note": "A hydrogen-like model gives it in each method. Its 4f electrons are held in the core.", "r²SCAN": 0.08, "HSE06": 0.08, "DD-RSH-CAM": 0.08}, {"member": "Hf", "note": "None is counted, though there may be one, in r²SCAN. It isn't settled in HSE06 and DD-RSH-CAM."}, {"member": "Ta", "note": "None is counted, though there may be one, in r²SCAN. It isn't settled in HSE06 and DD-RSH-CAM."}, {"member": "W", "note": "It isn't settled in HSE06.", "r²SCAN": 0.12, "DD-RSH-CAM": 0.19}, {"member": "Re", "r²SCAN": 0.72, "HSE06": 0.52, "DD-RSH-CAM": 0.99}, {"member": "Ir", "r²SCAN": 1.06, "HSE06": 0.96, "DD-RSH-CAM": 1.81}, {"member": "Pt", "r²SCAN": 1.5, "HSE06": 1.41, "DD-RSH-CAM": 2.21}, {"member": "Au", "note": "It was also given starting structures that our other runs suggested, which other members may have lacked.", "r²SCAN": 2.31, "HSE06": 2.22, "DD-RSH-CAM": 3.0}, {"member": "Pb", "r²SCAN": 1.81, "HSE06": 1.77, "DD-RSH-CAM": 2.27}, {"member": "Bi", "note": "A hydrogen-like model gives it in each method.", "r²SCAN": 0.08, "HSE06": 0.08, "DD-RSH-CAM": 0.08}], "agreement": {"margin": 0.05, "all methods": {"on_each_member's_sign": {"agree": 31, "disagree": 0}, "on_each_pair's_order": {"agree": 381, "disagree": 15, "too_close_to_tell": 53}}, "HSE06 against DD-RSH-CAM": {"on_each_member's_sign": {"agree": 27, "disagree": 0}, "on_each_pair's_order": {"agree": 300, "disagree": 7, "too_close_to_tell": 44}, "mean_difference": -0.45, "mean_absolute_difference_as_percent_of_the_mean_size": 24.6, "mean_absolute_difference_in_changes_between_members_as_percent_of_their_mean_size": 25.1}, "r²SCAN against DD-RSH-CAM": {"on_each_member's_sign": {"agree": 26, "disagree": 0}, "on_each_pair's_order": {"agree": 266, "disagree": 9, "too_close_to_tell": 50}, "mean_difference": -0.497, "mean_absolute_difference_as_percent_of_the_mean_size": 31.2, "mean_absolute_difference_in_changes_between_members_as_percent_of_their_mean_size": 31.7}}}, {"quantity": "the acceptor level, at which it turns negative, in eV above the valence-band top", "methods_and_checks": ["Each member is one guest atom in a supercell at one k-point, corrected for the cell's size, and usually by a larger cell in r²SCAN, which in narrow gaps has four. With VASP its structures were searched for in PBEsol and relaxed in r²SCAN, with rVV10 where that is named. The hybrids HSE06 and DD-RSH-CAM, in our DFT code, start mainly from those and from each other's, and r²SCAN's levels are set against HSE06's band edges, so the three aren't independent. Spin–orbit coupling is left out. Where an element has several sites, members may be on different ones. A value that isn't settled is left out, and the members' own records have further doubts. On 104 measured levels r²SCAN was 14% of the gap off on average, which passed our mark. It missed on 3d metals on a site and in Ge. On 105 measured levels HSE06 was 13% of the gap off on average, which passed our mark. It missed on 3d metals on a site, on interstitials and in Ge. On 98 measured levels DD-RSH-CAM was 16% of the gap off on average, which passed our mark. It missed on 3d metals on a site, on interstitials, in Ge, on single acceptors, on interstitial hydrogen and on 3d metals. The tests of the method as it's run here weren't blind: the calculation, and our rules for which values count, were refined after results on those cases had been seen, though nothing was fitted to them. In earlier blind tests against measurement, all three passed our mark on hydrogen and missed it on single donors, and r²SCAN passed it on 3d metals and missed it on single acceptors. A level in the gap is never negative, so the tally of signs says nothing here."], "members": [{"member": "Li", "note": "It rests on a trapped carrier's orbital in r²SCAN.", "r²SCAN": 1.17, "HSE06": 0.67, "DD-RSH-CAM": 2.36}, {"member": "Be", "note": "None was found in r²SCAN. None is counted, though there may be one, in DD-RSH-CAM. It isn't settled in HSE06."}, {"member": "B", "note": "None was found in each method."}, {"member": "C", "note": "None is counted, though there may be one, in r²SCAN. It isn't settled in HSE06 and DD-RSH-CAM."}, {"member": "Na", "note": "It rests on a trapped carrier's orbital in r²SCAN. In DD-RSH-CAM a state came from a start with a further trapped hole, which r²SCAN wasn't given.", "r²SCAN": 1.19, "HSE06": 0.61, "DD-RSH-CAM": 2.2}, {"member": "Al", "note": "None is counted, though there may be one, in each method."}, {"member": "Si", "note": "None is counted, though there may be one, in r²SCAN. It isn't settled in HSE06 and DD-RSH-CAM."}, {"member": "P", "note": "None is counted, though there may be one, in r²SCAN. It isn't settled in HSE06 and DD-RSH-CAM."}, {"member": "K", "note": "It rests on a trapped carrier's orbital in r²SCAN. In HSE06 and DD-RSH-CAM a state came from a start with a further trapped hole, which r²SCAN wasn't given.", "r²SCAN": 1.46, "HSE06": 0.94, "DD-RSH-CAM": 2.53}, {"member": "Sc", "note": "None is counted, though there may be one, in each method."}, {"member": "Cr", "note": "None was found in HSE06 and DD-RSH-CAM. None is counted, though there may be one, in r²SCAN."}, {"member": "Mn", "note": "None was found in each method."}, {"member": "Fe", "note": "None was found in HSE06. None is counted, though there may be one, in r²SCAN and DD-RSH-CAM."}, {"member": "Co", "note": "None is counted, though there may be one, in each method. It has no larger supercell."}, {"member": "Ni", "note": "None was found in HSE06. None is counted, though there may be one, in r²SCAN. It isn't settled in DD-RSH-CAM."}, {"member": "Cu", "note": "It isn't settled in DD-RSH-CAM.", "r²SCAN": 3.24, "HSE06": 3.39}, {"member": "Ga", "note": "None was found in each method."}, {"member": "Ge", "note": "None is counted, though there may be one, in DD-RSH-CAM. It isn't settled in r²SCAN and HSE06."}, {"member": "As", "note": "None is counted, though there may be one, in r²SCAN. It isn't settled in HSE06 and DD-RSH-CAM."}, {"member": "Y", "note": "None is counted, though there may be one, in each method."}, {"member": "Zr", "note": "None is counted, though there may be one, in r²SCAN. It isn't settled in HSE06 and DD-RSH-CAM."}, {"member": "Nb", "note": "None is counted, though there may be one, in each method."}, {"member": "Mo", "note": "None is counted, though there may be one, in r²SCAN. It isn't settled in HSE06 and DD-RSH-CAM."}, {"member": "Ru", "note": "None was found in each method."}, {"member": "Rh", "note": "None was found in r²SCAN and HSE06.", "DD-RSH-CAM": 5.61}, {"member": "Pd", "r²SCAN": 3.16, "HSE06": 3.05, "DD-RSH-CAM": 4.44}, {"member": "Ag", "r²SCAN": 1.98, "HSE06": 1.76, "DD-RSH-CAM": 2.88}, {"member": "Cd", "note": "None was found in HSE06. None is counted, though there may be one, in r²SCAN and DD-RSH-CAM. It has no larger supercell."}, {"member": "In", "note": "None is counted, though there may be one, in each method."}, {"member": "Sn", "note": "None is counted, though there may be one, in each method."}, {"member": "Sb", "note": "None is counted, though there may be one, in r²SCAN. It isn't settled in HSE06 and DD-RSH-CAM."}, {"member": "Ba", "note": "None was found in r²SCAN and HSE06. None is counted, though there may be one, in DD-RSH-CAM."}, {"member": "La", "note": "None is counted, though there may be one, in each method."}, {"member": "Ce", "note": "None is counted, though there may be one, in each method."}, {"member": "Gd", "note": "None is counted, though there may be one, in each method. Its 4f electrons are held in the core."}, {"member": "Er", "note": "None is counted, though there may be one, in each method. Its 4f electrons are held in the core."}, {"member": "Hf", "note": "None is counted, though there may be one, in r²SCAN. It isn't settled in HSE06 and DD-RSH-CAM."}, {"member": "Ta", "note": "None is counted, though there may be one, in r²SCAN. It isn't settled in HSE06 and DD-RSH-CAM."}, {"member": "W", "note": "None is counted, though there may be one, in each method."}, {"member": "Re", "note": "None was found in r²SCAN and HSE06.", "DD-RSH-CAM": 5.63}, {"member": "Ir", "r²SCAN": 3.62, "HSE06": 3.82, "DD-RSH-CAM": 5.51}, {"member": "Pt", "r²SCAN": 3.01, "HSE06": 3.01, "DD-RSH-CAM": 4.44}, {"member": "Au", "note": "It was also given starting structures that our other runs suggested, which other members may have lacked.", "r²SCAN": 2.22, "HSE06": 2.15, "DD-RSH-CAM": 3.4}, {"member": "Pb", "note": "None is counted, though there may be one, in each method."}, {"member": "Bi", "note": "None is counted, though there may be one, in each method."}], "agreement": {"margin": 0.05, "all methods": {"on_each_member's_sign": {"agree": 9, "disagree": 0}, "on_each_pair's_order": {"agree": 34, "disagree": 0, "too_close_to_tell": 2}}, "r²SCAN against DD-RSH-CAM": {"on_each_member's_sign": {"agree": 8, "disagree": 0}, "on_each_pair's_order": {"agree": 26, "disagree": 0, "too_close_to_tell": 2}, "mean_difference": -1.24, "mean_absolute_difference_as_percent_of_the_mean_size": 35.8, "mean_absolute_difference_in_changes_between_members_as_percent_of_their_mean_size": 24.3}, "HSE06 against DD-RSH-CAM": {"on_each_member's_sign": {"agree": 8, "disagree": 0}, "on_each_pair's_order": {"agree": 27, "disagree": 0, "too_close_to_tell": 1}, "mean_difference": -1.47, "mean_absolute_difference_as_percent_of_the_mean_size": 42.3, "mean_absolute_difference_in_changes_between_members_as_percent_of_their_mean_size": 17.5}}}, {"quantity": "formation energy from the elements at 0 K, with the Fermi level in mid-gap, in eV", "methods_and_checks": ["The guest comes from its element at 0 K, and any atom that it replaces returns to its own, so no compound limits their chemical potentials. The Fermi level is in the middle of HSE06's gap, and each method has its own lowest charge there. The elements have r²SCAN's structures and magnetic orders in each method, but for weak moments and moves worth under 0.05 eV, and any change that r²SCAN found in a larger supercell is added in each. Unless it's noted otherwise, the r²SCAN and rev-vdW-DF2 values are VASP's, shifted by our DFT code's difference from it on single points in r²SCAN. The HSE06 value comes from the same code and supercells as its levels, with no dispersion forces. The rev-vdW-DF2 value comes from single points in VASP on r²SCAN's structures and spins, at each charge within 0.5 eV of the lowest in r²SCAN. HSE06's and rev-vdW-DF2's formation energies haven't been checked against measurements."], "members": [{"member": "Li", "r²SCAN": 0.65, "HSE06": 0.72, "rev-vdW-DF2": 0.44}, {"member": "Be", "r²SCAN": -1.97, "rev-vdW-DF2": -2.28}, {"member": "B", "r²SCAN": -1.63, "HSE06": -1.76, "rev-vdW-DF2": -2.02}, {"member": "C", "r²SCAN": 3.11, "HSE06": 2.73, "rev-vdW-DF2": 2.49}, {"member": "Na", "note": "In DD-RSH-CAM a state came from a start with a further trapped hole, which r²SCAN wasn't given.", "r²SCAN": 1.6, "HSE06": 1.77, "rev-vdW-DF2": 1.61}, {"member": "Al", "r²SCAN": -4.49, "HSE06": -4.43, "rev-vdW-DF2": -4.45}, {"member": "Si", "r²SCAN": -3.92, "HSE06": -4.0, "rev-vdW-DF2": -3.87}, {"member": "P", "r²SCAN": -1.18, "HSE06": -1.37, "rev-vdW-DF2": -1.04}, {"member": "K", "note": "In HSE06 and DD-RSH-CAM a state came from a start with a further trapped hole, which r²SCAN wasn't given.", "r²SCAN": 2.81, "HSE06": 3.08, "rev-vdW-DF2": 2.72}, {"member": "Sc", "note": "HSE06's value rests on elemental Sc, and a hybrid is poorly suited to a metal with partly filled d bands.", "r²SCAN": -5.17, "HSE06": -5.2, "rev-vdW-DF2": -5.08}, {"member": "Cr", "note": "The charge in mid-gap is +2 in r²SCAN, +1 in HSE06, +2 in rev-vdW-DF2. HSE06's value rests on elemental Cr, and a hybrid is poorly suited to a magnetic metal.", "r²SCAN": -0.85, "HSE06": -0.96, "rev-vdW-DF2": -0.7}, {"member": "Mn", "note": "The charge in mid-gap is 0 in r²SCAN, 0 in HSE06, +1 in rev-vdW-DF2. HSE06's value rests on elemental Mn, and a hybrid is poorly suited to a magnetic metal.", "r²SCAN": -0.51, "HSE06": -1.11, "rev-vdW-DF2": 0.03}, {"member": "Fe", "note": "HSE06's value rests on elemental Fe, and a hybrid is poorly suited to a magnetic metal.", "r²SCAN": -0.33, "HSE06": -0.9, "rev-vdW-DF2": 0.17}, {"member": "Co", "note": "The charge in mid-gap is 0 in r²SCAN, 0 in HSE06, +1 in rev-vdW-DF2. HSE06's value rests on elemental Co, and a hybrid is poorly suited to a magnetic metal. It has no larger supercell.", "r²SCAN": 1.11, "HSE06": 0.03, "rev-vdW-DF2": 1.7}, {"member": "Ni", "note": "The charge in mid-gap is 0 in r²SCAN, 0 in HSE06, +1 in rev-vdW-DF2. HSE06's value rests on elemental Ni, and a hybrid is poorly suited to a magnetic metal.", "r²SCAN": 1.65, "HSE06": 0.83, "rev-vdW-DF2": 2.22}, {"member": "Cu", "r²SCAN": 2.61, "HSE06": 2.32, "rev-vdW-DF2": 2.67}, {"member": "Ga", "r²SCAN": -1.67, "HSE06": -1.68, "rev-vdW-DF2": -1.65}, {"member": "As", "r²SCAN": 2.23, "rev-vdW-DF2": 1.93}, {"member": "Y", "note": "HSE06's value rests on elemental Y, and a hybrid is poorly suited to a metal with partly filled d bands.", "r²SCAN": -4.67, "HSE06": -4.6, "rev-vdW-DF2": -4.51}, {"member": "Zr", "note": "HSE06's value rests on elemental Zr, and a hybrid is poorly suited to a metal with partly filled d bands.", "r²SCAN": -4.94, "HSE06": -4.88, "rev-vdW-DF2": -4.72}, {"member": "Nb", "note": "HSE06's value rests on elemental Nb, and a hybrid is poorly suited to a metal with partly filled d bands.", "r²SCAN": -2.32, "HSE06": -2.29, "rev-vdW-DF2": -2.2}, {"member": "Mo", "r²SCAN": 0.12, "rev-vdW-DF2": 0.44}, {"member": "Ru", "note": "HSE06's value rests on elemental Ru, and a hybrid is poorly suited to a metal with partly filled d bands.", "r²SCAN": 3.5, "HSE06": 3.21, "rev-vdW-DF2": 3.53}, {"member": "Rh", "note": "HSE06's value rests on elemental Rh, and a hybrid is poorly suited to a metal with partly filled d bands.", "r²SCAN": 3.69, "HSE06": 3.31, "rev-vdW-DF2": 3.87}, {"member": "Pd", "note": "HSE06's value rests on elemental Pd, and a hybrid is poorly suited to a metal with partly filled d bands.", "r²SCAN": 4.28, "HSE06": 4.09, "rev-vdW-DF2": 4.44}, {"member": "Ag", "note": "The charge in mid-gap is 0 in r²SCAN, −1 in HSE06, 0 in rev-vdW-DF2.", "r²SCAN": 4.33, "HSE06": 4.46, "rev-vdW-DF2": 4.2}, {"member": "Cd", "note": "It has no larger supercell.", "r²SCAN": 1.15, "HSE06": 1.34, "rev-vdW-DF2": 1.23}, {"member": "In", "r²SCAN": -0.37, "HSE06": -0.15, "rev-vdW-DF2": -0.17}, {"member": "Sn", "r²SCAN": 0.3, "HSE06": 0.41, "rev-vdW-DF2": 0.26}, {"member": "Sb", "r²SCAN": 2.0, "rev-vdW-DF2": 1.62}, {"member": "Ba", "r²SCAN": -0.51, "HSE06": -0.25, "rev-vdW-DF2": -0.49}, {"member": "La", "note": "HSE06's value rests on elemental La, and a hybrid is poorly suited to a metal with partly filled d bands.", "r²SCAN": -3.81, "HSE06": -3.68, "rev-vdW-DF2": -3.56}, {"member": "Ce", "r²SCAN": -4.05, "rev-vdW-DF2": -3.76}, {"member": "Gd", "note": "The shift of VASP's values is 0.24 eV upwards. The 4f electrons of Gd are held in the core, in the metal too, which may move all these values alike by some tenths of an eV. Its 4f electrons are held in the core.", "r²SCAN": -4.32, "HSE06": -4.15, "rev-vdW-DF2": -4.04}, {"member": "Er", "note": "The shift of VASP's values is 0.33 eV upwards. The 4f electrons of Er are held in the core, in the metal too, which may move all these values alike by some tenths of an eV. Its 4f electrons are held in the core.", "r²SCAN": -4.64, "HSE06": -4.45, "rev-vdW-DF2": -4.35}, {"member": "Hf", "note": "HSE06's value rests on elemental Hf, and a hybrid is poorly suited to a metal with partly filled d bands.", "r²SCAN": -5.12, "HSE06": -5.0, "rev-vdW-DF2": -4.85}, {"member": "Ta", "note": "HSE06's value rests on elemental Ta, and a hybrid is poorly suited to a metal with partly filled d bands. The shift of VASP's values is 0.25 eV downwards.", "r²SCAN": -3.15, "HSE06": -3.09, "rev-vdW-DF2": -2.98}, {"member": "W", "note": "HSE06's value rests on elemental W, and a hybrid is poorly suited to a metal with partly filled d bands. The shift of VASP's values is 0.41 eV downwards.", "r²SCAN": 0.58, "HSE06": 0.67, "rev-vdW-DF2": 0.63}, {"member": "Re", "note": "HSE06's value rests on elemental Re, and a hybrid is poorly suited to a metal with partly filled d bands. The shift of VASP's values is 0.51 eV downwards.", "r²SCAN": 2.49, "HSE06": 2.47, "rev-vdW-DF2": 2.64}, {"member": "Ir", "note": "HSE06's value rests on elemental Ir, and a hybrid is poorly suited to a metal with partly filled d bands.", "r²SCAN": 4.83, "HSE06": 4.54, "rev-vdW-DF2": 4.94}, {"member": "Pt", "note": "HSE06's value rests on elemental Pt, and a hybrid is poorly suited to a metal with partly filled d bands.", "r²SCAN": 4.81, "HSE06": 4.73, "rev-vdW-DF2": 4.75}, {"member": "Au", "note": "It was also given starting structures that our other runs suggested, which other members may have lacked.", "r²SCAN": 5.09, "HSE06": 5.34, "rev-vdW-DF2": 4.94}, {"member": "Pb", "r²SCAN": 2.17, "HSE06": 2.54, "rev-vdW-DF2": 2.1}, {"member": "Bi", "r²SCAN": 1.82, "HSE06": 2.1, "rev-vdW-DF2": 1.6}], "agreement": {"margin": 0.1, "all methods": {"on_each_member's_sign": {"agree": 41, "disagree": 1, "too_close_to_tell": 2}, "on_each_pair's_order": {"agree": 898, "disagree": 24, "too_close_to_tell": 24}}, "rev-vdW-DF2 against r²SCAN": {"on_each_member's_sign": {"agree": 42, "disagree": 1, "too_close_to_tell": 1}, "on_each_pair's_order": {"agree": 910, "disagree": 10, "too_close_to_tell": 26}, "mean_difference": 0.0714, "mean_absolute_difference_as_percent_of_the_mean_size": 7.8, "mean_absolute_difference_in_changes_between_members_as_percent_of_their_mean_size": 7.8}, "HSE06 against r²SCAN": {"on_each_member's_sign": {"agree": 38, "disagree": 0, "too_close_to_tell": 1}, "on_each_pair's_order": {"agree": 716, "disagree": 9, "too_close_to_tell": 16}, "mean_difference": -0.0574, "mean_absolute_difference_as_percent_of_the_mean_size": 8.3, "mean_absolute_difference_in_changes_between_members_as_percent_of_their_mean_size": 8.9}}}, {"quantity": "its charge with the Fermi level in mid-gap", "methods_and_checks": ["Each member is one guest atom in a supercell at one k-point, corrected for the cell's size, and usually by a larger cell in r²SCAN, which in narrow gaps has four. With VASP its structures were searched for in PBEsol and relaxed in r²SCAN, with rVV10 where that is named. The hybrids HSE06 and DD-RSH-CAM, in our DFT code, start mainly from those and from each other's, and r²SCAN's levels are set against HSE06's band edges, so the three aren't independent. Spin–orbit coupling is left out. Where an element has several sites, members may be on different ones. A value that isn't settled is left out, and the members' own records have further doubts. On 104 measured levels r²SCAN was 14% of the gap off on average, which passed our mark. It missed on 3d metals on a site and in Ge. On 105 measured levels HSE06 was 13% of the gap off on average, which passed our mark. It missed on 3d metals on a site, on interstitials and in Ge. On 98 measured levels DD-RSH-CAM was 16% of the gap off on average, which passed our mark. It missed on 3d metals on a site, on interstitials, in Ge, on single acceptors, on interstitial hydrogen and on 3d metals. The tests of the method as it's run here weren't blind: the calculation, and our rules for which values count, were refined after results on those cases had been seen, though nothing was fitted to them. In earlier blind tests against measurement, all three passed our mark on hydrogen and missed it on single donors, and r²SCAN passed it on 3d metals and missed it on single acceptors. In the tallies, a charge of 0 or two equal charges count as too close to tell."], "members": [{"member": "Li", "r²SCAN": -1.0, "HSE06": -1.0, "DD-RSH-CAM": -1.0}, {"member": "Be", "r²SCAN": 0.0, "DD-RSH-CAM": 0.0}, {"member": "B", "r²SCAN": 1.0, "HSE06": 1.0, "DD-RSH-CAM": 1.0}, {"member": "C", "r²SCAN": 2.0, "HSE06": 2.0, "DD-RSH-CAM": 2.0}, {"member": "Na", "note": "In DD-RSH-CAM a state came from a start with a further trapped hole, which r²SCAN wasn't given.", "r²SCAN": -1.0, "HSE06": -1.0, "DD-RSH-CAM": -1.0}, {"member": "Al", "r²SCAN": 1.0, "HSE06": 1.0, "DD-RSH-CAM": 1.0}, {"member": "Si", "r²SCAN": 2.0, "HSE06": 2.0, "DD-RSH-CAM": 2.0}, {"member": "P", "r²SCAN": 3.0, "HSE06": 3.0}, {"member": "K", "note": "In HSE06 and DD-RSH-CAM a state came from a start with a further trapped hole, which r²SCAN wasn't given.", "r²SCAN": -1.0, "HSE06": -1.0, "DD-RSH-CAM": -1.0}, {"member": "Sc", "r²SCAN": 1.0, "HSE06": 1.0, "DD-RSH-CAM": 1.0}, {"member": "Cr", "r²SCAN": 2.0, "HSE06": 1.0, "DD-RSH-CAM": 1.0}, {"member": "Mn", "r²SCAN": 0.0, "HSE06": 0.0, "DD-RSH-CAM": 0.0}, {"member": "Fe", "r²SCAN": 1.0, "HSE06": 1.0, "DD-RSH-CAM": 1.0}, {"member": "Co", "note": "It has no larger supercell.", "r²SCAN": 0.0, "HSE06": 0.0, "DD-RSH-CAM": 0.0}, {"member": "Ni", "r²SCAN": 0.0, "HSE06": 0.0}, {"member": "Cu", "r²SCAN": 0.0, "HSE06": 0.0}, {"member": "Ga", "r²SCAN": 1.0, "HSE06": 1.0, "DD-RSH-CAM": 1.0}, {"member": "Ge", "DD-RSH-CAM": 2.0}, {"member": "As", "r²SCAN": 1.0}, {"member": "Y", "r²SCAN": 1.0, "HSE06": 1.0, "DD-RSH-CAM": 1.0}, {"member": "Zr", "r²SCAN": 2.0, "HSE06": 2.0, "DD-RSH-CAM": 2.0}, {"member": "Nb", "r²SCAN": 3.0, "HSE06": 3.0, "DD-RSH-CAM": 3.0}, {"member": "Mo", "r²SCAN": 2.0}, {"member": "Ru", "r²SCAN": 2.0, "HSE06": 2.0, "DD-RSH-CAM": 1.0}, {"member": "Rh", "r²SCAN": 1.0, "HSE06": 1.0, "DD-RSH-CAM": 1.0}, {"member": "Pd", "r²SCAN": 0.0, "HSE06": 0.0, "DD-RSH-CAM": 0.0}, {"member": "Ag", "r²SCAN": 0.0, "HSE06": -1.0, "DD-RSH-CAM": 0.0}, {"member": "Cd", "note": "It has no larger supercell.", "r²SCAN": 0.0, "HSE06": 0.0, "DD-RSH-CAM": 0.0}, {"member": "In", "r²SCAN": 1.0, "HSE06": 1.0, "DD-RSH-CAM": 1.0}, {"member": "Sn", "r²SCAN": 2.0, "HSE06": 2.0, "DD-RSH-CAM": 2.0}, {"member": "Sb", "r²SCAN": 1.0}, {"member": "Ba", "r²SCAN": 0.0, "HSE06": 0.0, "DD-RSH-CAM": 0.0}, {"member": "La", "r²SCAN": 1.0, "HSE06": 1.0, "DD-RSH-CAM": 1.0}, {"member": "Ce", "r²SCAN": 2.0, "DD-RSH-CAM": 2.0}, {"member": "Gd", "note": "Its 4f electrons are held in the core.", "r²SCAN": 1.0, "HSE06": 1.0, "DD-RSH-CAM": 1.0}, {"member": "Er", "note": "Its 4f electrons are held in the core.", "r²SCAN": 1.0, "HSE06": 1.0, "DD-RSH-CAM": 1.0}, {"member": "Hf", "r²SCAN": 2.0, "HSE06": 2.0, "DD-RSH-CAM": 2.0}, {"member": "Ta", "r²SCAN": 3.0, "HSE06": 3.0, "DD-RSH-CAM": 3.0}, {"member": "W", "r²SCAN": 3.0, "HSE06": 3.0, "DD-RSH-CAM": 3.0}, {"member": "Re", "r²SCAN": 3.0, "HSE06": 3.0, "DD-RSH-CAM": 3.0}, {"member": "Ir", "r²SCAN": 1.0, "HSE06": 1.0, "DD-RSH-CAM": 1.0}, {"member": "Pt", "r²SCAN": 1.0, "HSE06": 1.0, "DD-RSH-CAM": 1.0}, {"member": "Au", "note": "It was also given starting structures that our other runs suggested, which other members may have lacked.", "r²SCAN": 0.0, "HSE06": 0.0, "DD-RSH-CAM": 0.0}, {"member": "Pb", "r²SCAN": 1.0, "HSE06": 1.0, "DD-RSH-CAM": 1.0}, {"member": "Bi", "r²SCAN": 1.0, "HSE06": 1.0, "DD-RSH-CAM": 1.0}], "agreement": {"all methods": {"on_each_member's_sign": {"agree": 31, "disagree": 0, "too_close_to_tell": 10}, "on_each_pair's_order": {"agree": 592, "disagree": 0, "too_close_to_tell": 222}}, "HSE06 against r²SCAN": {"on_each_member's_sign": {"agree": 30, "disagree": 0, "too_close_to_tell": 9}, "on_each_pair's_order": {"agree": 548, "disagree": 0, "too_close_to_tell": 193}, "mean_difference": -0.0513, "mean_absolute_difference_as_percent_of_the_mean_size": 4.3, "mean_absolute_difference_in_changes_between_members_as_percent_of_their_mean_size": 8.0}, "DD-RSH-CAM against r²SCAN": {"on_each_member's_sign": {"agree": 30, "disagree": 0, "too_close_to_tell": 8}, "on_each_pair's_order": {"agree": 503, "disagree": 0, "too_close_to_tell": 200}, "mean_difference": -0.0526, "mean_absolute_difference_as_percent_of_the_mean_size": 4.3, "mean_absolute_difference_in_changes_between_members_as_percent_of_their_mean_size": 8.5}}}, {"quantity": "the distance from the guest to its nearest atom at that charge, in Å", "methods_and_checks": ["It is VASP's, in the first supercell, after a search in PBEsol, and wasn't checked against measurement. Each functional relaxes from the last one's structure, and stops once it's predicted to gain under 8 meV more (16 in r²SCAN, after its first step), so distances may be a few hundredths of an Å off its own minimum, or still the last one's."], "members": [{"member": "Li", "r²SCAN": 1.97}, {"member": "Be", "r²SCAN": 1.7}, {"member": "B", "r²SCAN": 1.54}, {"member": "C", "r²SCAN": 1.43}, {"member": "Na", "note": "In DD-RSH-CAM a state came from a start with a further trapped hole, which r²SCAN wasn't given.", "r²SCAN": 2.16}, {"member": "Al", "r²SCAN": 1.79}, {"member": "Si", "r²SCAN": 1.66}, {"member": "P", "r²SCAN": 1.55}, {"member": "K", "note": "In HSE06 and DD-RSH-CAM a state came from a start with a further trapped hole, which r²SCAN wasn't given.", "r²SCAN": 2.39}, {"member": "Sc", "r²SCAN": 1.98}, {"member": "Cr", "r²SCAN": 1.8}, {"member": "Mn", "r²SCAN": 2.04}, {"member": "Fe", "r²SCAN": 1.9}, {"member": "Co", "note": "It has no larger supercell.", "r²SCAN": 1.98}, {"member": "Ni", "r²SCAN": 1.98}, {"member": "Cu", "r²SCAN": 1.92}, {"member": "Ga", "r²SCAN": 1.86}, {"member": "As", "r²SCAN": 1.83}, {"member": "Y", "r²SCAN": 2.12}, {"member": "Zr", "r²SCAN": 1.98}, {"member": "Nb", "r²SCAN": 1.87}, {"member": "Mo", "r²SCAN": 1.93}, {"member": "Ru", "r²SCAN": 1.89}, {"member": "Rh", "r²SCAN": 2.05}, {"member": "Pd", "r²SCAN": 2.15}, {"member": "Ag", "r²SCAN": 2.16}, {"member": "Cd", "note": "It has no larger supercell.", "r²SCAN": 2.16}, {"member": "In", "r²SCAN": 2.05}, {"member": "Sn", "r²SCAN": 1.97}, {"member": "Sb", "r²SCAN": 2.1}, {"member": "Ba", "r²SCAN": 2.43}, {"member": "La", "r²SCAN": 2.26}, {"member": "Ce", "r²SCAN": 2.12}, {"member": "Gd", "note": "Its 4f electrons are held in the core.", "r²SCAN": 2.15}, {"member": "Er", "note": "Its 4f electrons are held in the core.", "r²SCAN": 2.1}, {"member": "Hf", "r²SCAN": 1.96}, {"member": "Ta", "r²SCAN": 1.87}, {"member": "W", "r²SCAN": 1.86}, {"member": "Re", "r²SCAN": 1.86}, {"member": "Ir", "r²SCAN": 2.06}, {"member": "Pt", "r²SCAN": 2.06}, {"member": "Au", "note": "It was also given starting structures that our other runs suggested, which other members may have lacked.", "r²SCAN": 2.05}, {"member": "Pb", "r²SCAN": 2.18}, {"member": "Bi", "r²SCAN": 2.21}]}]}